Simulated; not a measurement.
{"series": "Wet etching by HO₂⁻, as an oxidant, with 6 further water molecules: Si–SiH₃, with H or OH on the centre", "what_changes": "the number of OH groups on the centre", "about": "These values are gathered from the members' own records, and the series may have further members that aren't given here. A pair of members is compared in the methods that have both. The methods disagree on it if two put it in opposite orders, each by more than any stated margin, and it's otherwise too close to tell if one is within that margin. Signs are counted likewise. A percentage is null where the mean size is within the margin. Agreement between methods doesn't show that they're right.", "quantities": [{"quantity": "the free-energy barrier at 25 °C, in kJ/mol, as the largest rise from the separate reactants, their complex or an intermediate", "methods_and_checks": ["Each cluster is a free molecule, whose name gives the bond that breaks after a dash, or as atoms 1 and 2 of its SMILES, and one step's rate isn't a film's etch rate. The functionals' values are def2-TZVPD single points by PySCF 2.15.1, in SMD water unless another continuum is named, on B3LYP-D4's structures, which a learned potential proposed, and with B3LYP-D4's vibrations. Any CCSD(T) is Psi4 1.11's DLPNO, with MP2's correction to the basis limit and ωB97M-V's solvation. The separate reactants are the cluster alone, and the etchant with its waters, each at 1 mol/L but for water, which is pure. Every method's barrier is along the path whose top is the lowest found by ωB97M-V, though it may start from a minimum beside that path, and every method's highest free energy is on that same path, which needn't be the lowest by the other methods. These calculations missed their check against measurements. ωB97M-V's barriers are 13 kJ/mol (17%) off on average for molecules in water, and order 49 of 53 clearly different pairs rightly, but its differences are about as far off as the measured ones are large. Against films' etch rates it's 27 kJ/mol (30%) off for Si, Ge and their compounds, and 44 (54%) too low for metals' oxides. It orders only 24 of 35 clear pairs of films rightly, and wrongly makes nitride faster than silica in dilute HF, and Ge slower than Si in H₂O₂.", "In our oxidations by peroxides, ωB97M-V is on average 14 kJ/mol (about 12% of the barrier) above CCSD(T) at 100 highest saddles whose O–O is over 1.7 Å, by up to 49, but on average level with it at 292 shorter ones. So a barrier with a long O–O is probably too high, and its choice between two mechanisms with unlike O–O lengths is unreliable.", "The products' complex is the lowest oxidised form that was found, which may lie further steps beyond the last saddle."], "members": [{"member": "SiH₃–SiH₃", "note": "Oxidation in several steps.", "ωB97M-V": 76.0, "PBE0-D3(BJ)": 63.9, "r²SCAN-D4": 43.6, "LC-ωPBE-D3(BJ)": 105.5, "ωB97M-V in C-PCM": 64.8}, {"member": "Si(OH)₃–SiH₃", "note": "Oxidation in several steps.", "ωB97M-V": 42.6, "PBE0-D3(BJ)": 41.7, "r²SCAN-D4": 33.6, "LC-ωPBE-D3(BJ)": 70.2, "ωB97M-V in C-PCM": 42.0}], "agreement": {"margin": 4.0, "all methods": {"on_each_member's_sign": {"agree": 2, "disagree": 0}, "on_each_pair's_order": {"agree": 1, "disagree": 0}}, "PBE0-D3(BJ) against ωB97M-V": {"on_each_member's_sign": {"agree": 2, "disagree": 0}, "on_each_pair's_order": {"agree": 1, "disagree": 0}, "mean_difference": -6.5, "mean_absolute_difference_as_percent_of_the_mean_size": 11.0, "mean_absolute_difference_in_changes_between_members_as_percent_of_their_mean_size": 33.5}, "r²SCAN-D4 against ωB97M-V": {"on_each_member's_sign": {"agree": 2, "disagree": 0}, "on_each_pair's_order": {"agree": 1, "disagree": 0}, "mean_difference": -20.7, "mean_absolute_difference_as_percent_of_the_mean_size": 34.9, "mean_absolute_difference_in_changes_between_members_as_percent_of_their_mean_size": 70.1}, "LC-ωPBE-D3(BJ) against ωB97M-V": {"on_each_member's_sign": {"agree": 2, "disagree": 0}, "on_each_pair's_order": {"agree": 1, "disagree": 0}, "mean_difference": 28.6, "mean_absolute_difference_as_percent_of_the_mean_size": 48.1, "mean_absolute_difference_in_changes_between_members_as_percent_of_their_mean_size": 5.7}, "ωB97M-V in C-PCM against ωB97M-V": {"on_each_member's_sign": {"agree": 2, "disagree": 0}, "on_each_pair's_order": {"agree": 1, "disagree": 0}, "mean_difference": -5.9, "mean_absolute_difference_as_percent_of_the_mean_size": 9.9, "mean_absolute_difference_in_changes_between_members_as_percent_of_their_mean_size": 31.7}}}, {"quantity": "the path's highest free energy above the separate reactants at 25 °C, in kJ/mol", "methods_and_checks": ["Each cluster is a free molecule, whose name gives the bond that breaks after a dash, or as atoms 1 and 2 of its SMILES, and one step's rate isn't a film's etch rate. The functionals' values are def2-TZVPD single points by PySCF 2.15.1, in SMD water unless another continuum is named, on B3LYP-D4's structures, which a learned potential proposed, and with B3LYP-D4's vibrations. Any CCSD(T) is Psi4 1.11's DLPNO, with MP2's correction to the basis limit and ωB97M-V's solvation. The separate reactants are the cluster alone, and the etchant with its waters, each at 1 mol/L but for water, which is pure. Every method's barrier is along the path whose top is the lowest found by ωB97M-V, though it may start from a minimum beside that path, and every method's highest free energy is on that same path, which needn't be the lowest by the other methods. These calculations missed their check against measurements. ωB97M-V's barriers are 13 kJ/mol (17%) off on average for molecules in water, and order 49 of 53 clearly different pairs rightly, but its differences are about as far off as the measured ones are large. Against films' etch rates it's 27 kJ/mol (30%) off for Si, Ge and their compounds, and 44 (54%) too low for metals' oxides. It orders only 24 of 35 clear pairs of films rightly, and wrongly makes nitride faster than silica in dilute HF, and Ge slower than Si in H₂O₂.", "In our oxidations by peroxides, ωB97M-V is on average 14 kJ/mol (about 12% of the barrier) above CCSD(T) at 100 highest saddles whose O–O is over 1.7 Å, by up to 49, but on average level with it at 292 shorter ones. So a barrier with a long O–O is probably too high, and its choice between two mechanisms with unlike O–O lengths is unreliable.", "The products' complex is the lowest oxidised form that was found, which may lie further steps beyond the last saddle."], "members": [{"member": "SiH₃–SiH₃", "ωB97M-V": 76.0, "PBE0-D3(BJ)": 63.9, "r²SCAN-D4": 43.6, "LC-ωPBE-D3(BJ)": 105.5, "ωB97M-V in C-PCM": 64.8}, {"member": "Si(OH)₃–SiH₃", "ωB97M-V": 42.6, "PBE0-D3(BJ)": 34.1, "r²SCAN-D4": 25.4, "LC-ωPBE-D3(BJ)": 70.2, "ωB97M-V in C-PCM": 30.6}], "agreement": {"margin": 4.0, "all methods": {"on_each_member's_sign": {"agree": 2, "disagree": 0}, "on_each_pair's_order": {"agree": 1, "disagree": 0}}, "PBE0-D3(BJ) against ωB97M-V": {"on_each_member's_sign": {"agree": 2, "disagree": 0}, "on_each_pair's_order": {"agree": 1, "disagree": 0}, "mean_difference": -10.3, "mean_absolute_difference_as_percent_of_the_mean_size": 17.4, "mean_absolute_difference_in_changes_between_members_as_percent_of_their_mean_size": 10.8}, "r²SCAN-D4 against ωB97M-V": {"on_each_member's_sign": {"agree": 2, "disagree": 0}, "on_each_pair's_order": {"agree": 1, "disagree": 0}, "mean_difference": -24.8, "mean_absolute_difference_as_percent_of_the_mean_size": 41.8, "mean_absolute_difference_in_changes_between_members_as_percent_of_their_mean_size": 45.5}, "LC-ωPBE-D3(BJ) against ωB97M-V": {"on_each_member's_sign": {"agree": 2, "disagree": 0}, "on_each_pair's_order": {"agree": 1, "disagree": 0}, "mean_difference": 28.6, "mean_absolute_difference_as_percent_of_the_mean_size": 48.1, "mean_absolute_difference_in_changes_between_members_as_percent_of_their_mean_size": 5.7}, "ωB97M-V in C-PCM against ωB97M-V": {"on_each_member's_sign": {"agree": 2, "disagree": 0}, "on_each_pair's_order": {"agree": 1, "disagree": 0}, "mean_difference": -11.6, "mean_absolute_difference_as_percent_of_the_mean_size": 19.6, "mean_absolute_difference_in_changes_between_members_as_percent_of_their_mean_size": 2.4}}}]}